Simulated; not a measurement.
{"series": "Adsorption of GaMe3 on wurtzite ZnO(10-10)", "what_changes": "how the surface is ended", "about": "These values are gathered from the members' own records, and the series may have further members that aren't given here. A pair of members is compared in the methods that have both. The methods disagree on it if two put it in opposite orders, each by more than any stated margin, and it's otherwise too close to tell if one is within that margin. Signs are counted likewise. A percentage is null where the mean size is within the margin. Agreement between methods doesn't show that they're right.", "quantities": [{"quantity": "adsorption energy, in eV", "methods_and_checks": ["Plane-wave PAW DFT, with one adsorbate in a periodic slab's cell. A learned potential proposed the poses, r²SCAN+rVV10 relaxed the best, and the other functionals took its lowest structure, which they relaxed again on metals and left as it was elsewhere, so another form may be lower in them. Each value is for the lowest structure found in which the adsorbate stays whole, counted from the clean slab and the free adsorbate, and is negative for binding. A member that reacted in every start, or in effect in its lowest structure, is missing. Reactions weren't searched for and no barrier was calculated, so a member with no remark on a lower product may be only metastable too. Members can also differ in their cell, as each one's coverage shows, and unlike surfaces in their slab's thickness and in how fully they're ended."], "members": [{"member": "bare wurtzite ZnO(10-10)", "note": "0.7 per nm²; Ga bonded to the surface's O at 1.94 Å, with 1 Ga–C bond much stretched; its class is unchecked against measurements; its own record has a doubt", "r²SCAN+rVV10": -1.77, "rev-vdW-DF2": -1.48, "RPBE-D3": -1.64, "HSE06-D3": -1.82, "ωB97M-V": -1.75}, {"member": "fluorinated wurtzite ZnO(10-10), with 11.9 F per nm²", "note": "0.7 per nm²; C bonded to the surface's Zn at 1.99 Å, with 1 Ga–C bond much stretched, with 1 Zn–O bond of the slab opened; counted from a metastable form of the clean slab; the search also met a lower product of a reaction, at -1.56 eV in r²SCAN+rVV10; its class is unchecked against measurements; its own record has a doubt", "r²SCAN+rVV10": -1.07, "rev-vdW-DF2": -0.94, "RPBE-D3": -0.88, "HSE06-D3": -0.95, "ωB97M-V": -0.96}, {"member": "hydroxylated wurtzite ZnO(10-10), with 3.0 terminal OH, 3.0 bridging OH and 3.0 H₂O per nm²", "note": "0.7 per nm²; Ga bonded to the surface's O at 2.03 Å, with 1 O–H bond of the slab opened; its class is unchecked against measurements", "r²SCAN+rVV10": -1.07, "rev-vdW-DF2": -0.81, "RPBE-D3": -0.93, "HSE06-D3": -1.04, "ωB97M-V": -1.02}], "agreement": {"margin": 0.05, "all methods": {"on_each_member's_sign": {"agree": 3, "disagree": 0}, "on_each_pair's_order": {"agree": 2, "disagree": 1}}, "rev-vdW-DF2 against r²SCAN+rVV10": {"on_each_member's_sign": {"agree": 3, "disagree": 0}, "on_each_pair's_order": {"agree": 2, "disagree": 0, "too_close_to_tell": 1}, "mean_difference": 0.227, "mean_absolute_difference_as_percent_of_the_mean_size": 17.4, "mean_absolute_difference_in_changes_between_members_as_percent_of_their_mean_size": 22.9}, "RPBE-D3 against r²SCAN+rVV10": {"on_each_member's_sign": {"agree": 3, "disagree": 0}, "on_each_pair's_order": {"agree": 2, "disagree": 0, "too_close_to_tell": 1}, "mean_difference": 0.153, "mean_absolute_difference_as_percent_of_the_mean_size": 11.8, "mean_absolute_difference_in_changes_between_members_as_percent_of_their_mean_size": 8.6}, "HSE06-D3 against r²SCAN+rVV10": {"on_each_member's_sign": {"agree": 3, "disagree": 0}, "on_each_pair's_order": {"agree": 2, "disagree": 0, "too_close_to_tell": 1}, "mean_difference": 0.0333, "mean_absolute_difference_as_percent_of_the_mean_size": 5.1, "mean_absolute_difference_in_changes_between_members_as_percent_of_their_mean_size": 24.3}, "ωB97M-V against r²SCAN+rVV10": {"on_each_member's_sign": {"agree": 3, "disagree": 0}, "on_each_pair's_order": {"agree": 2, "disagree": 0, "too_close_to_tell": 1}, "mean_difference": 0.06, "mean_absolute_difference_as_percent_of_the_mean_size": 4.6, "mean_absolute_difference_in_changes_between_members_as_percent_of_their_mean_size": 12.9}}}]}